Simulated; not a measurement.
{"reaction": "Ru(MeCp)2 + O → Ru(cyclo[C(CH2)CHCHCHCH])(MeCp) + OH", "what": "Abstraction in the gas: O takes H from C.", "abbreviations": {"MeCp": "methylcyclopentadienyl, C6H7"}, "about": "One reaction of two uncharged molecules in the gas. The first is a precursor for atomic layer or chemical vapour deposition, a fragment of one or the product of its earlier exchanges, and the other a co-reactant, etchant, by-product or radical that it may meet. Such reactions run where doses overlap, and are only analogues of those on a surface. The reaction was listed by rule, so the same pair may react faster in another way, and its molecules may never have been made. Each is taken as a monomer, though some, such as BH3 and many of Al's, dimerise. Formulas show which atoms are joined, and no multiple bonds.", "method": {"program": "PySCF 2.15.1, in Gaussian basis sets with density fitting. Elements beyond Kr have scalar-relativistic core potentials, and lighter ones no relativity.", "search": "The learned potential OrbMol-v2 searched each molecule's shapes, conformers and spins. It sought the path from random guesses with the bonds half made, and by drawing the free molecules together, and followed each saddle down on both sides. Isomers of one complex are taken to interconvert freely.", "structures": "The lowest few forms of each molecule and the lowest path's saddles were relaxed in ωB97X-D3(BJ), in def2-TZVP with def2-SVP on C and H. So were that path's intermediates, and the reactants' complex and the deepest one where the potential binds them by over 34 kJ/mol, in one whole spin. That functional also gave the harmonic vibrations (by finite differences), the dipoles, the Mayer bond orders and the Hirshfeld charges, whose free atoms are spherical, spin-restricted Hartree–Fock ones.", "energies": "Single points on those structures in def2-TZVPD, with no counterpoise correction. ωB97M-V is the main method, and each molecule has the spin that is lowest in it. Open shells are unrestricted, and so is a singlet saddle, pair's complex or molecule with a partly filled d shell, where ωB97X-D3(BJ) finds that lower. Those states were tested for stability only in that functional, from which the others start. The d⁰ molecules of Cr, Ru and Os were tested too, unless a doubt says otherwise, but are taken as open shells only where all four functionals prefer that by 8 kJ/mol or more, since exact exchange favours it. Other singlet molecules are restricted and untested. r²SCAN has no exact exchange, and usually puts barriers too low. Spin–orbit coupling is left out, but for the levels of free O, OH and halogen atoms, which are from separate first-order PBE0 runs in our DFT code.", "thermal_terms": "Ideal gases at 1 bar, of rigid rotors with unscaled harmonic vibrations, each in one conformer. The entropy of modes under about 100 cm⁻¹ is damped by Grimme's formula. All the methods share these terms.", "rates": "Transition-state theory from the free reactants over each saddle, with Eckart's tunnelling. That is in series with their meeting, as hard spheres 5 Å across, and with the products' parting, by detailed balance with such a meeting (or for a single product, with its falling apart at kT/h). They're forward rates, in the limit of high pressure, with any complex in a steady state. An error of 10 kJ/mol changes one eightfold at 300 °C. The shared entropies' error can be tenfold too, and isn't in the spread."}, "known_errors": ["Against measurements on small molecules, ωB97M-V missed three of our five marks. Its reaction enthalpies are off by 7 kJ/mol on average (8%) in 27 cases with no transition metal, which passed, and by 20 (24%) in 14 with one, which missed. Its 16 rates of abstraction are off threefold on average, which passed. Its 12 other rates are off twentyfold, and their changes between like cases by 106%, which missed. The worst are its only two of transition metals: Ti(NMe2)4 with NH3 is ten million times too slow, for no known reason, and Fe(CO)4 with H2, which changes spin, 20,000 times too fast. Its 20 activation energies are off by 7 kJ/mol (42%), which missed. In that order CCSD(T), which lacks that Ti case, is off by 6%, 16%, elevenfold, eightfold and 21%. Four more cases have no calculated rate. Nearly all the rates are of silanes and germanes, and none is of Mo, W, Ru, Rh or Ir, nor of an exchange between centres, a silylation, an addition to an oxo or a transfer of O.", "In 47 random cases with a rate, most of them small, a separate search from other random starts gave one over ten times higher in 1 (2%), by 300,000 times, and over ten times lower in 2.", "DFT refines only the potential's lowest saddle for a stage, unless that fails. "], "molecules": {"Ru(MeCp)2": {"spin": "singlet", "reacting_bonds": ["C–H 1.10 Å, order 0.96"], "charges_e": ["Ru +0.30", "C -0.11"], "dipole_D": 0.61, "symmetry_number": 2}, "O": {"spin": "triplet", "dipole_D": 0.0, "symmetry_number": 1}, "Ru(cyclo[C(CH2)CHCHCHCH])(MeCp)": {"spin": "doublet", "charges_e": ["Ru +0.30"], "dipole_D": 0.42, "symmetry_number": 1}, "OH": {"spin": "doublet", "reacting_bonds": ["O–H 0.98 Å, order 0.99"], "charges_e": ["O -0.17"], "dipole_D": 1.75, "symmetry_number": 1}}, "reaction_enthalpy_at_298_K_kJ_mol": {"ωB97M-V": -39.6, "PW6B95-D3(BJ)": -44.2, "PBE0-D3(BJ)": -48.7, "r²SCAN-D4": -70.3, "range": "30.7 kJ/mol, 61% of their mean size", "signs": "agree"}, "of_which_zero_point_kJ_mol": -14.4, "reaction_entropy_at_298_K_J_mol_K": 31.0, "ωB97M-V_reaction_free_energy_at_1_bar_kJ_mol": {"100 °C": -51.2, "200 °C": -54.5, "300 °C": -58.0, "400 °C": -61.5}, "paths": [{"whole_spin": "triplet", "tries": 280, "path": "The lowest found. A lower one may exist.", "stages": [{"imaginary_mode_cm-1": "1252i", "enthalpy_over_the_free_reactants_at_298_K_kJ_mol": {"ωB97M-V": 6.0, "PW6B95-D3(BJ)": -8.4, "PBE0-D3(BJ)": -14.6, "r²SCAN-D4": -43.3, "range": "49.3 kJ/mol, 273% of their mean size", "signs": "differ"}, "of_which_zero_point_kJ_mol": -14.7, "entropy_at_298_K_J_mol_K": -112.0, "parting": ["C–H 1.25 Å, order 0.64"], "forming": ["O–H 1.29 Å, order 0.40"], "charge_on_the_first_reactants_atoms_e": 0.12, "spin_on_them": 0.53, "structure_Å": "Ru 0.00 0.00 0.00; C -3.00 0.92 -1.02; H -3.16 -0.02 -1.57; H -3.45 0.82 -0.02; H -3.53 1.72 -1.56; C -1.54 1.24 -0.92; C -0.90 1.97 0.14; H -1.40 2.36 1.02; C 0.49 2.10 -0.18; H 1.24 2.61 0.42; C 0.72 1.45 -1.43; H 1.67 1.38 -1.95; C -0.53 0.92 -1.89; H -0.69 0.37 -2.81; C -2.15 -1.64 1.83; H -2.24 -2.13 2.81; H -2.90 -2.00 1.11; H -2.50 -0.48 2.11; C -0.78 -1.58 1.28; C -0.33 -2.13 0.04; H -0.95 -2.68 -0.67; C 1.07 -1.88 -0.08; H 1.71 -2.20 -0.91; C 1.49 -1.16 1.08; H 2.51 -0.81 1.28; C 0.36 -0.96 1.92; H 0.34 -0.44 2.87; O -2.70 0.75 2.44"}], "lowest_complexes_found": [{"what": "the products' complex", "enthalpy_over_the_free_reactants_at_298_K_kJ_mol": {"ωB97M-V": -109.7, "PW6B95-D3(BJ)": -106.6, "PBE0-D3(BJ)": -113.8, "r²SCAN-D4": -158.6, "range": "52.0 kJ/mol, 43% of their mean size", "signs": "agree"}, "entropy_at_298_K_J_mol_K": -96.0, "parting": ["C–H 3.78 Å, order 0.00"], "forming": ["O–H 0.97 Å, order 0.94"], "other_bonds_between_the_two": ["Ru–O 1.92 Å, order 0.92"], "charge_on_the_first_reactants_atoms_e": 0.41, "spin_on_them": 1.81}, {"what": "the reactants' complex", "enthalpy_over_the_free_reactants_at_298_K_kJ_mol": {"ωB97M-V": -32.8, "PW6B95-D3(BJ)": -46.1, "PBE0-D3(BJ)": -39.6, "r²SCAN-D4": -72.8, "range": "40.0 kJ/mol, 84% of their mean size", "signs": "agree"}, "entropy_at_298_K_J_mol_K": -111.7, "parting": ["C–H 1.10 Å, order 0.95"], "forming": ["O–H 2.62 Å, order 0.02"], "other_bonds_between_the_two": ["Ru–O 2.49 Å, order 0.41"], "charge_on_the_first_reactants_atoms_e": 0.25, "spin_on_them": 0.56}]}], "rates": {"°C": [100, 200, 300, 400], "log10_rate_constant_cm3_per_molecule_and_s": {"ωB97M-V": [-12.8, -12.6, -12.5, -12.3], "PW6B95-D3(BJ)": [-11.2, -11.3, -11.3, -11.3], "PBE0-D3(BJ)": [-10.3, -10.6, -10.8, -10.9], "r²SCAN-D4": [-9.2, -9.2, -9.2, -9.2], "range": [3.6, 3.4, 3.3, 3.1]}, "ωB97M-V_log10_chance_per_collision": [-3.6, -3.4, -3.3, -3.2], "ωB97M-V_limited_at_300_°C_by": "a saddle", "ωB97M-V_tunnelling_factor_at_the_highest_saddle": [2.1, 1.7, 1.4, 1.3]}, "doubts": ["Some of these results are doubtful; see the notes after them."], "notes_on_the_results": {"doubts": ["DFT didn't confirm the potential's lowest saddle for a stage of the triplet path, so the one given is from its next, which was up to 39 kJ/mol higher."]}, "run_times": ["search over shapes, conformers and spins, with the learned potential OrbMol-v2, 2 runs (26 to 27 atoms): 186 to 239 s each on 16 vCPUs (AMD EPYC).", "ωB97X-D3(BJ) relaxations and vibrations, and single points in four functionals, in PySCF, 2 runs (26 to 27 atoms): 5,240 to 9,373 s each on 8 vCPUs (Intel Xeon).", "ωB97X-D3(BJ) relaxations and vibrations, and single points in four functionals, in PySCF, 2 runs (1 to 2 atoms): 5 to 7 s each on 4 vCPUs (AMD EPYC).", "search over shapes, conformers and spins, with the learned potential OrbMol-v2 (2 atoms): 9 s on 4 vCPUs (Intel Xeon).", "search for a reaction's path, with the learned potential OrbMol-v2, 2 runs (28 atoms): 1,040 to 1,936 s each on 16 vCPUs (AMD EPYC, Intel Xeon).", "ωB97X-D3(BJ) saddle search and vibrations, and single points in four functionals, in PySCF (28 atoms): 14,157 s on 16 vCPUs (AMD EPYC).", "ωB97X-D3(BJ) relaxation of a complex, its vibrations, and single points in four functionals, in PySCF, 2 runs (28 atoms): 4,118 to 8,915 s each on 16 vCPUs (AMD EPYC, Intel Xeon)."]}